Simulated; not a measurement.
{"formula": "VMn4Co10Ga5", "space_group": "R-3m", "property": "plasma frequency and Fermi velocity", "method": {"name": "r²SCAN", "program": "The DFT code and BoltzTraP2 26.3.1", "known_error": "In our tests on 28 metals, its plasma frequencies missed the measured ones by 13% in the median and were mostly too high, most of all in the magnets Fe and FeSn, at 1.7 and 2.6 times the measured."}, "notes": ["BoltzTraP2 interpolated the bands from 1633 irreducible k-points. The sums over the Fermi surface are at 300 K, without spin–orbit coupling. The plasma frequency is Drude's, unscreened. All electrons are taken to have one mean free path λ, which isn't calculated. Correlations that make electrons heavier are left out.", "These are the figures of the magnetic order that is given, and can change much with that order.", "The remaining notes are on the crystal's structure and ground state.", "r²SCAN can give a metal moments that are too large, or that the real one lacks, and can choose the wrong order."], "caution": "The crystal's structure or ground state is in some doubt; see the notes after the results.", "structure": {"cell": {"a": 4.038, "c": 49.437}, "sites": [["V", "3a", 0, 0, 0], ["Mn", "6c", 0, 0, 0.2012], ["Mn", "6c", 0, 0, 0.4002], ["Co", "6c", 0, 0, 0.0487], ["Co", "6c", 0, 0, 0.151], ["Co", "6c", 0, 0, 0.2499], ["Co", "6c", 0, 0, 0.3487], ["Co", "6c", 0, 0, 0.4503], ["Ga", "3b", 0, 0, 0.5], ["Ga", "6c", 0, 0, 0.0997], ["Ga", "6c", 0, 0, 0.2992]], "relaxed_in": "r²SCAN", "starting_structure": "a guess, made by putting other elements into another crystal's structure, and relaxing or resizing it with learned potentials"}, "values": {"plasma_frequency_eV": 2.23, "rms_fermi_velocity_1e5_m_per_s": 2.12, "resistivity_times_mean_free_path_1e-16_ohm_m2": 23.2, "lowest_plasma_frequency_eV": 0.33, "highest_plasma_frequency_eV": 2.73, "resistivity_times_mean_free_path_along_best_axis_1e-16_ohm_m2": 15.6, "resistivity_times_mean_free_path_along_worst_axis_1e-16_ohm_m2": 990}, "ground_state": {"method": "r²SCAN", "program": "dft", "energy_above_hull_meV_per_atom": 0, "magnetic_order": "antiferromagnetic", "kind_of_order_is_decided_in_this_method": false}, "notes_on_the_results": {"notes": ["The plasma frequency is 2.73 eV in the ab plane and 0.33 along c, with a root mean square of 2.23. On their own k-mesh, these sums have 0.49 states per eV and atom at the Fermi level.", "The resistivity times λ is 15.6 × 10⁻¹⁶ Ω m² in the ab plane and 990 along c, with a harmonic mean of 23.2.", "The remaining notes are on the crystal's structure and ground state.", "The magnetic order is undecided, since the lowest states are too close to rank with confidence."]}, "run_times": {"this_property": ["r²SCAN single point with band energies, 15 runs (20 atoms, 1,250 k-points, spin-polarised): from 2.5 min (bands at 40 k-points) to 12 min (bands at 320 k-points) on 16 vCPUs (Intel Xeon), summing to 82 min.", "BoltzTraP2, band interpolation and Boltzmann transport, 5 runs (20 atoms, 20 bands): from 5 s (40 irreducible k-points) to 24 s (1,633 irreducible k-points) on 4 vCPUs (AMD EPYC), summing to 48 s.", "Together these used 22 vCPU-hours."]}}